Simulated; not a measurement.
{"series": "Adsorption of compounds of Mo on Ge(100)-(2×1), with one Cl on each dimer atom", "what_changes": "the ligands", "about": "These values are gathered from the members' own records, and the series may have further members that aren't given here. A pair of members is compared in the methods that have both. The methods disagree on it if two put it in opposite orders, each by more than any stated margin, and it's otherwise too close to tell if one is within that margin. Signs are counted likewise. A percentage is null where the mean size is within the margin. Agreement between methods doesn't show that they're right.", "quantities": [{"quantity": "adsorption energy, in eV", "methods_and_checks": ["Plane-wave PAW DFT, with one adsorbate in a periodic slab's cell. A learned potential proposed the poses, r²SCAN+rVV10 relaxed the best, and the other functionals took its lowest structure, which they relaxed again on metals and left as it was elsewhere, so another form may be lower in them. Each value is for the lowest structure found in which the adsorbate stays whole, counted from the clean slab and the free adsorbate, and is negative for binding. A member that reacted in every start, or in effect in its lowest structure, is missing. Reactions weren't searched for and no barrier was calculated, so a member with no remark on a lower product may be only metastable too. Members can also differ in their cell, as each one's coverage shows, and unlike surfaces in their slab's thickness and in how fully they're ended."], "members": [{"member": "MoO2Cl2", "note": "0.8 per nm²; no bond to the surface; its class is unchecked against measurements", "r²SCAN+rVV10": -0.42, "rev-vdW-DF2": -0.31, "RPBE-D3": -0.36, "HSE06-D3": -0.5, "ωB97M-V": -0.47}, {"member": "MoCl5", "note": "0.8 per nm²; no bond to the surface; its class is unchecked against measurements", "r²SCAN+rVV10": -0.4, "rev-vdW-DF2": -0.34, "RPBE-D3": -0.38, "HSE06-D3": -0.52, "ωB97M-V": -0.44}, {"member": "MoF6", "note": "0.8 per nm²; no bond to the surface; its class is unchecked against measurements; its own record has a doubt", "r²SCAN+rVV10": -0.31, "rev-vdW-DF2": -0.2, "RPBE-D3": -0.2, "HSE06-D3": -0.29}, {"member": "Mo(CO)6", "note": "0.8 per nm²; no bond to the surface, reaching below the outermost atoms; its class is unchecked against measurements", "r²SCAN+rVV10": -0.49, "rev-vdW-DF2": -0.31, "RPBE-D3": -0.3, "HSE06-D3": -0.5, "ωB97M-V": -0.59}], "agreement": {"margin": 0.05, "all methods": {"on_each_member's_sign": {"agree": 4, "disagree": 0}, "on_each_pair's_order": {"agree": 3, "disagree": 2, "too_close_to_tell": 1}}, "rev-vdW-DF2 against r²SCAN+rVV10": {"on_each_member's_sign": {"agree": 4, "disagree": 0}, "on_each_pair's_order": {"agree": 3, "disagree": 0, "too_close_to_tell": 3}, "mean_difference": 0.115, "mean_absolute_difference_as_percent_of_the_mean_size": 28.4, "mean_absolute_difference_in_changes_between_members_as_percent_of_their_mean_size": 64.3}, "RPBE-D3 against r²SCAN+rVV10": {"on_each_member's_sign": {"agree": 4, "disagree": 0}, "on_each_pair's_order": {"agree": 3, "disagree": 2, "too_close_to_tell": 1}, "mean_difference": 0.095, "mean_absolute_difference_as_percent_of_the_mean_size": 23.5, "mean_absolute_difference_in_changes_between_members_as_percent_of_their_mean_size": 100.0}, "HSE06-D3 against r²SCAN+rVV10": {"on_each_member's_sign": {"agree": 4, "disagree": 0}, "on_each_pair's_order": {"agree": 3, "disagree": 0, "too_close_to_tell": 3}, "mean_difference": -0.0475, "mean_absolute_difference_as_percent_of_the_mean_size": 14.2, "mean_absolute_difference_in_changes_between_members_as_percent_of_their_mean_size": 87.5}, "ωB97M-V against r²SCAN+rVV10": {"on_each_member's_sign": {"agree": 3, "disagree": 0}, "on_each_pair's_order": {"agree": 2, "disagree": 0, "too_close_to_tell": 1}, "mean_difference": -0.0633, "mean_absolute_difference_as_percent_of_the_mean_size": 14.5, "mean_absolute_difference_in_changes_between_members_as_percent_of_their_mean_size": 66.7}}}]}